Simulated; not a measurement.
{"series": "Paramagnetic pairs with an interstitial H in rutile SnO₂, at the charge +1", "what_changes": "its partner (a small v is a vacancy)", "about": "These values are gathered from the members' own records, and the series may have further members that aren't given here. A pair of members is compared in the methods that have both. The methods disagree on it if two put it in opposite orders, each by more than any stated margin, and it's otherwise too close to tell if one is within that margin. Signs are counted likewise. A percentage is null where the mean size is within the margin. Agreement between methods doesn't show that they're right.", "quantities": [{"quantity": "the principal hyperfine coupling of ¹⁷O, for the shell and along the axis where it's largest in HSE06, in MHz", "methods_and_checks": ["These are calculated by DFT in VASP, in HSE06, a dielectric-dependent PBE0, r²SCAN and PBEsol, all at HSE06's static structure, with no spin–orbit coupling. Even in the hybrids, a small isotropic part can be off by tens of per cent or more for that reason, as each record's tests on radicals show. Each cell has one k-point. For the same spin density a coupling goes as 1/S. Against measured couplings, HSE06's median error in size was 7% for nuclei other than transition-metal guests' own, which passed our check, and 39% for those, which missed it: d³ and d⁵ ions were too small, and the d⁷ and d⁸ ions of Co, Ni and Cu too large."], "members": [{"member": "Ga_Sn, S = 1/2", "HSE06": -317.0, "DD-PBE0": -316.0, "r²SCAN": -297.0, "PBEsol": -144.0}, {"member": "In_Sn, S = 1/2", "HSE06": -315.0, "DD-PBE0": -314.0, "r²SCAN": -278.0, "PBEsol": -141.0}, {"member": "N_O, S = 1/2", "note": "perhaps not the lowest state", "HSE06": -8.32, "DD-PBE0": -8.32, "r²SCAN": -9.73, "PBEsol": -9.25}], "agreement": {"margin": 1.0, "all methods": {"on_each_member's_sign": {"agree": 3, "disagree": 0}, "on_each_pair's_order": {"agree": 3, "disagree": 0}}, "DD-PBE0 against HSE06": {"on_each_member's_sign": {"agree": 3, "disagree": 0}, "on_each_pair's_order": {"agree": 3, "disagree": 0}, "mean_difference": 0.667, "mean_absolute_difference_as_percent_of_the_mean_size": 0.3, "mean_absolute_difference_in_changes_between_members_as_percent_of_their_mean_size": 0.3}, "r²SCAN against HSE06": {"on_each_member's_sign": {"agree": 3, "disagree": 0}, "on_each_pair's_order": {"agree": 3, "disagree": 0}, "mean_difference": 18.5, "mean_absolute_difference_as_percent_of_the_mean_size": 9.1, "mean_absolute_difference_in_changes_between_members_as_percent_of_their_mean_size": 12.4}, "PBEsol against HSE06": {"on_each_member's_sign": {"agree": 3, "disagree": 0}, "on_each_pair's_order": {"agree": 3, "disagree": 0}, "mean_difference": 115.0, "mean_absolute_difference_as_percent_of_the_mean_size": 54.3, "mean_absolute_difference_in_changes_between_members_as_percent_of_their_mean_size": 56.7}}}, {"quantity": "the principal hyperfine coupling of ¹¹⁹Sn, for the shell and along the axis where it's largest in HSE06, in MHz", "methods_and_checks": ["These are calculated by DFT in VASP, in HSE06, a dielectric-dependent PBE0, r²SCAN and PBEsol, all at HSE06's static structure, with no spin–orbit coupling. Even in the hybrids, a small isotropic part can be off by tens of per cent or more for that reason, as each record's tests on radicals show. Each cell has one k-point. For the same spin density a coupling goes as 1/S. Against measured couplings, HSE06's median error in size was 7% for nuclei other than transition-metal guests' own, which passed our check, and 39% for those, which missed it: d³ and d⁵ ions were too small, and the d⁷ and d⁸ ions of Co, Ni and Cu too large."], "members": [{"member": "Ga_Sn, S = 1/2", "HSE06": 123.0, "DD-PBE0": 123.0, "r²SCAN": 139.0, "PBEsol": 140.0}, {"member": "In_Sn, S = 1/2", "HSE06": 119.0, "DD-PBE0": 119.0, "r²SCAN": 132.0, "PBEsol": 129.0}, {"member": "N_O, S = 1/2", "note": "perhaps not the lowest state", "HSE06": 427.0, "DD-PBE0": 423.0, "r²SCAN": 453.0, "PBEsol": 417.0}], "agreement": {"margin": 1.0, "all methods": {"on_each_member's_sign": {"agree": 3, "disagree": 0}, "on_each_pair's_order": {"agree": 3, "disagree": 0}}, "DD-PBE0 against HSE06": {"on_each_member's_sign": {"agree": 3, "disagree": 0}, "on_each_pair's_order": {"agree": 3, "disagree": 0}, "mean_difference": -1.33, "mean_absolute_difference_as_percent_of_the_mean_size": 0.6, "mean_absolute_difference_in_changes_between_members_as_percent_of_their_mean_size": 1.3}, "r²SCAN against HSE06": {"on_each_member's_sign": {"agree": 3, "disagree": 0}, "on_each_pair's_order": {"agree": 3, "disagree": 0}, "mean_difference": 18.3, "mean_absolute_difference_as_percent_of_the_mean_size": 8.2, "mean_absolute_difference_in_changes_between_members_as_percent_of_their_mean_size": 4.2}, "PBEsol against HSE06": {"on_each_member's_sign": {"agree": 3, "disagree": 0}, "on_each_pair's_order": {"agree": 3, "disagree": 0}, "mean_difference": 5.67, "mean_absolute_difference_as_percent_of_the_mean_size": 5.5, "mean_absolute_difference_in_changes_between_members_as_percent_of_their_mean_size": 8.8}}}]}